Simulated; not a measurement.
{"reaction": "HfCpCl3 + Si(NH2)(OSiH3)3 → Hf(NHSi(OSiH3)3)CpCl2 + HCl", "site": "Si(NH2)(OSiH3)3 stands for an amino group on oxide. The surface is silicon oxynitride.", "what": "Exchange. It breaks Hf–Cl and H–N, and makes Hf–N and H–Cl.", "abbreviations": {"Cp": "cyclopentadienyl, C5H5"}, "about": "In area-selective deposition, unwanted growth often starts at a few sites or flaws of the surface that should stay bare. This is one first reaction at such a site, of a precursor, a fragment of one, an inhibitor, a co-reactant or a by-product. The second reactant is a small molecule that stands for one site of a surface, and its other groups only cap the bonds that would go on into the solid. It's free in the gas, so it lacks the solid's stiffness, crowding and neighbouring sites, and a cap that bends round and binds can set a value or a trend. Each molecule is taken as a monomer, though some dimerise, as many of Al's do. The entropies and rates are those of two free molecules, so they don't give a chance of sticking to a surface. The reaction was listed by rule, so the same pair may react faster in another way, and its molecules may never have been made. A complex may be held by a cap, and needn't be the lowest. Formulas show which atoms were joined at the start, and no multiple bonds.", "method": {"program": "PySCF 2.15.1, in Gaussian basis sets with density fitting. Elements beyond Kr have scalar-relativistic core potentials, and lighter ones no relativity.", "search": "The learned potential OrbMol-v2 searched each molecule's shapes, conformers and spins. It sought the path from random guesses with the bonds half made, and by drawing the free molecules together, and followed each saddle down on both sides. Isomers of one complex are taken to interconvert freely.", "structures": "The lowest few forms of each molecule and the lowest path's saddles were relaxed in ωB97X-D3(BJ), in def2-TZVP with def2-SVP on C and H. So were that path's intermediates, and the reactants' complex and the deepest one where the potential binds them by over 34 kJ/mol, in one whole spin. That functional also gave the harmonic vibrations (by finite differences), the dipoles, the Mayer bond orders and the Hirshfeld charges, whose free atoms are spherical, spin-restricted Hartree–Fock ones.", "energies": "Single points on those structures in def2-TZVPD, with no counterpoise correction. ωB97M-V is the main method, and each molecule has the spin that is lowest in it. Open shells are unrestricted, and so is a singlet saddle, pair's complex or molecule with a partly filled d shell, where ωB97X-D3(BJ) finds that lower. Those states were tested for stability only in that functional, from which the others start. The d⁰ molecules of Cr, Ru and Os were tested too, unless a doubt says otherwise, but are taken as open shells only where all four functionals prefer that by 8 kJ/mol or more, since exact exchange favours it. Other singlet molecules are restricted and untested. r²SCAN has no exact exchange, and usually puts barriers too low. Spin–orbit coupling is left out, but for the levels of free O, OH and halogen atoms, which are from separate first-order PBE0 runs in our DFT code.", "thermal_terms": "Ideal gases at 1 bar, of rigid rotors with unscaled harmonic vibrations, each in one conformer. The entropy of modes under about 100 cm⁻¹ is damped by Grimme's formula. All the methods share these terms.", "rates": "Transition-state theory from the free reactants over each saddle, with Eckart's tunnelling. That is in series with their meeting, as hard spheres 5 Å across, and with the products' parting, by detailed balance with such a meeting (or for a single product, with its falling apart at kT/h). They're forward rates, in the limit of high pressure, with any complex in a steady state. An error of 10 kJ/mol changes one eightfold at 300 °C. The shared entropies' error can be tenfold too, and isn't in the spread."}, "known_errors": ["Against measurements on small molecules, ωB97M-V missed three of our five marks. Its reaction enthalpies are off by 7 kJ/mol on average (8%) in 27 cases with no transition metal, which passed, and by 20 (24%) in 14 with one, which missed. Its 16 rates of abstraction are off threefold on average, which passed. Its 12 other rates are off twentyfold, and their changes between like cases by 106%, which missed. The worst are its only two of transition metals: Ti(NMe2)4 with NH3 is ten million times too slow, for no known reason, and Fe(CO)4 with H2, which changes spin, 20,000 times too fast. Its 20 activation energies are off by 7 kJ/mol (42%), which missed. In that order CCSD(T), which lacks that Ti case, is off by 6%, 16%, elevenfold, eightfold and 21%. Four more cases have no calculated rate. Nearly all the rates are of silanes and germanes, and none is of Mo, W, Ru, Rh or Ir, nor of an exchange between centres, a silylation, an addition to an oxo or a transfer of O.", "In 47 random cases with a rate, most of them small, a separate search from other random starts gave one over ten times higher in 1 (2%), by 300,000 times, and over ten times lower in 2.", "DFT refines only the potential's lowest saddle for a stage, unless that fails. ", "No site's model was checked against a measurement on a surface. So a small difference between two sites may be chance."], "molecules": {"HfCpCl3": {"spin": "singlet", "reacting_bonds": ["Hf–Cl 2.35 Å, order 1.10"], "charges_e": ["Hf +0.56"], "dipole_D": 4.32, "symmetry_number": 1}, "Si(NH2)(OSiH3)3": {"spin": "singlet", "reacting_bonds": ["H–N 1.01 Å, order 0.93"], "dipole_D": 1.16, "symmetry_number": 1}, "Hf(NHSi(OSiH3)3)CpCl2": {"spin": "singlet", "reacting_bonds": ["Hf–N 2.08 Å, order 0.95"], "charges_e": ["Hf +0.59"], "dipole_D": 2.97, "symmetry_number": 1}, "HCl": {"spin": "singlet", "reacting_bonds": ["H–Cl 1.28 Å, order 0.99"], "dipole_D": 1.26, "symmetry_number": 1}}, "reaction_enthalpy_at_298_K_kJ_mol": {"ωB97M-V": 42.8, "PW6B95-D3(BJ)": 38.5, "PBE0-D3(BJ)": 49.5, "r²SCAN-D4": 55.1, "range": "16.6 kJ/mol, 36% of their mean size", "signs": "agree"}, "of_which_zero_point_kJ_mol": -7.1, "reaction_entropy_at_298_K_J_mol_K": -88.0, "ωB97M-V_reaction_free_energy_at_1_bar_kJ_mol": {"100 °C": 75.7, "200 °C": 84.3, "300 °C": 92.9, "400 °C": 101.3}, "paths": [{"whole_spin": "singlet", "tries": 248, "path": "The lowest found. A lower one may exist.", "stages": [{"saddle_between": "the reactants' complex and the products' complex, by descents in DFT", "imaginary_mode_cm-1": "32i", "enthalpy_over_the_free_reactants_at_298_K_kJ_mol": {"ωB97M-V": 25.9, "PW6B95-D3(BJ)": 18.5, "PBE0-D3(BJ)": 27.3, "r²SCAN-D4": 33.1, "range": "14.6 kJ/mol, 56% of their mean size", "signs": "agree"}, "of_which_zero_point_kJ_mol": 0.0, "entropy_at_298_K_J_mol_K": -260.3, "parting": ["Hf–Cl 3.49 Å, order 0.21", "H–N 1.72 Å, order 0.09"], "forming": ["Hf–N 2.14 Å, order 0.79", "H–Cl 1.34 Å, order 0.80"], "other_bonds_between_the_two": ["Hf–O 2.32 Å, order 0.30"], "charge_on_the_first_reactants_atoms_e": 0.06, "structure_Å": "Hf 0.00 0.00 0.00; C -1.27 -1.35 1.66; H -1.05 -1.20 2.72; C -0.60 -2.26 0.81; H 0.23 -2.91 1.09; C -1.17 -2.14 -0.49; H -0.85 -2.69 -1.37; C -2.18 -1.16 -0.43; H -2.78 -0.81 -1.27; C -2.23 -0.65 0.89; H -2.89 0.14 1.24; Cl -0.93 1.43 -1.68; Cl 2.10 -0.71 2.69; Cl 1.81 -1.15 -1.12; N 0.04 1.28 1.72; H 1.16 0.22 2.48; H -0.71 1.43 2.38; Si 1.09 2.51 1.22; O 1.68 1.60 -0.05; Si 2.88 1.85 -1.20; H 2.30 1.69 -2.55; H 4.02 0.96 -0.96; H 3.30 3.26 -0.99; O 0.41 3.88 0.71; Si -1.02 4.46 0.16; H -1.24 5.78 0.81; H -2.12 3.54 0.55; H -0.97 4.64 -1.31; O 2.29 2.90 2.21; Si 3.84 2.54 2.65; H 4.60 3.81 2.70; H 3.84 1.90 3.98; H 4.44 1.64 1.64"}], "lowest_complexes_found": [{"what": "the reactants' complex", "enthalpy_over_the_free_reactants_at_298_K_kJ_mol": {"ωB97M-V": -99.5, "PW6B95-D3(BJ)": -107.1, "PBE0-D3(BJ)": -87.2, "r²SCAN-D4": -78.8, "range": "28.3 kJ/mol, 30% of their mean size", "signs": "agree"}, "entropy_at_298_K_J_mol_K": -268.5, "parting": ["Hf–Cl 2.48 Å, order 0.92", "H–N 1.01 Å, order 0.88"], "forming": ["Hf–N 2.39 Å, order 0.51", "H–Cl 2.79 Å, order 0.00"], "other_bonds_between_the_two": ["Hf–O 2.37 Å, order 0.24"], "charge_on_the_first_reactants_atoms_e": -0.15}]}], "rates": {"°C": [100, 200, 300, 400], "log10_rate_constant_cm3_per_molecule_and_s": {"ωB97M-V": [-23.6, -22.6, -21.9, -21.4], "PW6B95-D3(BJ)": [-22.6, -21.8, -21.3, -20.9], "PBE0-D3(BJ)": [-23.8, -22.8, -22.1, -21.5], "r²SCAN-D4": [-24.6, -23.4, -22.6, -22.0], "range": [2.0, 1.6, 1.3, 1.1]}, "ωB97M-V_log10_chance_per_collision": [-13.9, -13.0, -12.3, -11.9], "ωB97M-V_limited_at_300_°C_by": "a saddle", "ωB97M-V_tunnelling_factor_at_the_highest_saddle": [1.0, 1.0, 1.0, 1.0]}, "doubts": ["Some of these results are doubtful; see the notes after them."], "notes_on_the_results": {"doubts": ["In the product the new group has bent back and binds the metal again (Hf–O 2.36 Å, order 0.26), which lowers its enthalpy and entropy. A surface may not allow that, unless it's by a neighbouring group of the site itself.", "The highest saddle is also held by another of the model's groups (Hf–O 2.32 Å, order 0.30). Unless that is a neighbouring group of the site itself, a surface may not offer it, so the saddle may lie too low."]}, "run_times": ["search over shapes, conformers and spins, with the learned potential OrbMol-v2, 3 runs (2 to 19 atoms): 10 to 65 s each on 4 vCPUs (AMD EPYC, Intel Xeon).", "ωB97X-D3(BJ) relaxations and vibrations, and single points in four functionals, in PySCF (14 atoms): 1,043 s on 8 vCPUs (AMD EPYC).", "ωB97X-D3(BJ) relaxations and vibrations, and single points in four functionals, in PySCF (19 atoms): 1,183 s on 16 vCPUs (AMD EPYC).", "search over shapes, conformers and spins, with the learned potential OrbMol-v2 (31 atoms): 222 s on 16 vCPUs (AMD EPYC).", "ωB97X-D3(BJ) relaxations and vibrations, and single points in four functionals, in PySCF (31 atoms): 10,517 s on 32 vCPUs (Intel Xeon).", "ωB97X-D3(BJ) relaxations and vibrations, and single points in four functionals, in PySCF (2 atoms): 8 s on 4 vCPUs (AMD EPYC).", "search for a reaction's path, with the learned potential OrbMol-v2, 2 runs (33 atoms): 1,611 to 3,368 s each on 16 vCPUs (AMD EPYC, Intel Xeon).", "ωB97X-D3(BJ) saddle search and vibrations, and single points in four functionals, in PySCF (33 atoms): 22,397 s on 32 vCPUs (AMD EPYC).", "ωB97X-D3(BJ) relaxation of a complex, its vibrations, and single points in four functionals, in PySCF (33 atoms): 9,399 s on 32 vCPUs (Intel Xeon)."]}